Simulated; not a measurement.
{"material": "I4₁md NbP(001) on I4/mmm Sr₂ZnN₂(001)", "family": "metals on semiconductors and insulators", "design": {"substrate": "Sr2ZnN2", "film": "NbP", "fit": 1}, "method": "One abrupt interface between two stoichiometric slabs in vacuum, at 0 K, with the film strained to the substrate. The bulk runs that line the slabs up are on that build too, but HSE06's edges are from an earlier one, and keep the places that they have there against the middle of r²SCAN+rVV10's gap. Indices are on the axes of each space group's standard setting. Each crystal was relaxed beforehand in r²SCAN+rVV10 in VASP. The learned potential PET-MAD ranked its faces and endings, and with D3 chose the arrangement, and but for magnetic metals and some other magnets set the film's thinning and inner displacements and each slab's far face, which DFT holds as they are. On earlier builds of our DFT code (PAW, 480 eV, dipole correction), r²SCAN+rVV10 first relaxed up to 6 Å on each side of the interface, and the same atoms of each slab alone, for up to three pairs of endings. The reported pair is the one that then had the highest work of separation less the cost of its two cuts, which is the potential's less what the bare slabs gain in DFT. The (001) of NbP is cut with its metal outermost. Wherever its bare slab's outer plane isn't yet wholly of P, the method starts that slab again with its outer bilayer slid and turned over, so that each Nb lies over an atom of P in the next bilayer, and each P over one of Nb. The film is then joined to the substrate again. PET-MAD, with D3, tries 48 placings of the two relaxed slabs as rigid bodies, and r²SCAN+rVV10 relaxes the best. That cell ends 0.27 J/m² below the first, so it's reported, and its positions from the learned potential are that placing's. In the reported joined cell, NbP's outer plane is wholly of P. The other bare slab is the search's own, and may not be its lowest. Band edges are those of the unstrained bulk crystals in HSE06, plus any spin–orbit shift, lined up by the atoms' potentials in each slab's middle, and followed to the interface along any field there. The spin–orbit shifts of Sr₂ZnN₂ are from r²SCAN in VASP.", "check_against_measurements": {"summary": "The barriers were compared with published measurements on 249 pairs, whatever face was measured and with a pair's two barriers related by its measured gap, and were 0.45 eV off for electrons and 0.53 for holes (root mean square), with the largest misses on wide gaps. Their differences between two substrates under one metal beat predicting none, though for electrons only narrowly without the gaps of over 5 eV, but those between two metals on one substrate didn't: they were 0.44 eV off against 0.38, though 70% of those measured at 0.2 eV or more had the right sign. The works were compared with those of 62 pairs, mostly from liquid drops on ceramics or glass and then raised by 28% (the median by which the solid metals' calculated surface energies exceed their liquids' measured surface tensions), and were 0.76 J/m² too high on average, most of all on nitrides, SiC and diamond, and their differences were worse than predicting none (1.04 against 0.54 J/m²). The dipole is unchecked. Where two metals' barriers were calculated to differ by 0.65 eV or more, the measured difference was typically a third of that, so a ranking of metals is the calculation's, and may not hold in real contacts. The 25 electron barriers that were calculated at 0.6 eV or less, with 1.5 eV or more for holes, were 0.5 eV too low on average. About a fifth of the library was added after this comparison: most of its magnets, ordered alloys and semimetals, every crystal of over 24 atoms, and those with Pr, Nd or a noble gas. Eleven electron barriers with those metals, seven of them Cr's, were then 0.77 eV off, or 0.43 without Cr on BN, which was 2.2 eV too low. Three more were stopped unfinished.", "properties": {"electron barrier": {"bar": "missed, with an error in a change of substrate of 0.63 eV, against a bar of 0.40 and 1.31 for predicting no change", "least_change_taken_as_resolved": "0.65 eV"}, "hole barrier": {"bar": "missed, with an error in a change of substrate of 0.80 eV, against a bar of 0.40 and 1.71 for predicting no change", "least_change_taken_as_resolved": "0.8 eV"}}, "failed": {"a barrier's change between two metals on one substrate": "an error of 0.44 eV, against a bar of 0.40 and 0.38 for predicting no change", "work of separation": "an error in a change of 1.04 J/m², against a bar of 0.45 and 0.54 for predicting no change"}}, "known_limit": "Against measurements of liquid metals on crystals with a gap, this method's works of separation did worse than predicting no change. They are those of ideal, clean faces, and can be many times the measured ones, above all on diamond, SiC and nitrides. Our DFT code often warns that a k-mesh, which is shifted off Γ, lacks the crystal's symmetry. For 107 bulk crystals with that warning, the HSE06 gaps were within 0.1 eV of VASP's. Its effect on the slabs is untested.", "warnings": ["Nothing tests how far the two crystals would react in time, or whether this interface could be grown. Other faces, endings or oxygen contents can give very different values."], "caution": "Some of these results are doubtful; see the notes after them.", "substrate": {"formula": "Sr2ZnN2", "space_group": "I4/mmm", "lattice_lengths_A": [3.841, 3.841, 12.784], "face": "(001)", "cells_in_the_ending": 1, "outer_planes_before_relaxing": "SrN, Zn at 2.0 Å", "on_the_relaxed_bare_face": "each element's outermost atom lies at a depth of 0.0 Å for Sr, 0.2 Å for N and 2.1 Å for Zn", "hse06_gap_eV": 1.62, "r2scan_rvv10_gap_without_spin_orbit_coupling_eV": 1.08, "spin_orbit_coupling_included": true, "bare_ionisation_energy_eV": 2.21, "bare_electron_affinity_eV": 0.59}, "film": {"formula": "NbP", "space_group": "I4_1md", "lattice_lengths_A": [3.334, 3.334, 11.399], "face": "(001)", "cells_in_the_ending": 1, "outer_planes_before_relaxing": "Nb, P at 0.9 Å, Nb at 2.8 Å", "on_the_relaxed_bare_face": "each element's outermost atom lies at a depth of 0.0 Å for P and 0.8 Å for Nb", "note": "The lattice lengths are the unstrained crystal's, and the bare levels the strained film's.", "bare_work_function_eV": 4.6}, "fit": "5 cells of NbP(001) on 4 of Sr₂ZnN₂(001), with [120] along [010], in 59.0 Å² and 130 atoms; the film is strained by +3.0% and +3.0% in the plane and −2.6% along its normal", "values": {"electron_barrier_eV": 1.27, "hole_barrier_eV": 0.35, "work_of_separation_J_per_m2": 0.85, "shortest_distance_across_A": 3.07, "interface_dipole_eV": 2.73}, "standard_errors": {"electron_barrier_eV": 0.2, "hole_barrier_eV": 0.2, "interface_dipole_eV": 0.2}, "definitions": {"electron_barrier_eV": "The substrate's conduction edge less the Fermi level.", "hole_barrier_eV": "The Fermi level less the substrate's valence edge.", "work_of_separation_J_per_m2": "The energy to part the interface into two relaxed slabs, with the film still strained.", "shortest_distance_across_A": "The shortest distance between an atom of the substrate and one of the film.", "interface_dipole_eV": "How far joining raises the film's levels against the substrate's, from where a common vacuum level puts them.", "standard_errors": "Rough allowances for a field in a slab, charge in r²SCAN's bands or a semimetal's gap on the k-mesh. They aren't statistical, and leave out the method's own error."}, "search": ["the learned potential PET-MAD, with D3's dispersion, relaxed 32 placings, and has a work of separation of 2.10 J/m² for the first joined cell, against its own bare slabs", "Sr₂ZnN₂ ends, before relaxing and in one cell of its face, in SrN, Zn at 2.0 Å", "NbP ends, before relaxing and in one cell of its face, in Nb, P at 0.9 Å, Nb at 2.8 Å"], "other_endings": [], "bonding": "shortest distance across 3.07 Å (P–Sr, the film's atom first); contacts within 1.17 times their covalent radii and 0.7 Å of both atoms' shortest: P–Sr 8.5 per nm² at 3.07–3.41 Å, Nb–Sr 1.7 per nm² at 3.69 Å", "structure": {"cell_A": [[7.682, 0.0, 0.0], [0.0, 7.682, 0.0], [0.0, 0.0, 51.2]], "symbols": "Sr N Zn N Sr Sr N Zn N Sr Sr N Zn N Sr Sr N Zn N Sr Sr N Zn N Sr Sr N Zn N Sr Sr N Zn N Sr Sr N Zn N Sr Sr N Zn N Sr Sr N Zn N Sr Sr N Zn N Sr Sr N Zn N Sr Sr N Zn N Sr Sr N Zn N Sr Sr N Zn N Sr Sr N Zn N Sr P Nb P Nb P Nb P Nb P Nb P Nb P Nb P Nb P Nb P Nb P Nb P Nb P Nb P Nb P Nb P Nb P Nb P Nb P Nb P Nb P Nb P Nb P Nb P Nb P Nb", "substrate_atoms": 80, "positions_from_the_learned_potential_A": [[3.85, 3.84, 6.58], [1.92, 1.92, 6.87], [1.92, 1.92, 8.69], [1.92, 1.92, 10.52], [3.84, 3.84, 10.7], [1.92, 1.92, 13.04], [3.84, 3.84, 13.24], [3.84, 3.84, 15.06], [3.84, 3.84, 16.89], [1.92, 1.92, 17.09], [3.84, 3.84, 19.43], [1.92, 1.92, 19.63], [1.92, 1.92, 21.46], [1.92, 1.92, 23.28], [3.84, 3.84, 23.48], [1.92, 1.92, 25.81], [3.84, 3.84, 26.02], [0.0, 7.68, 27.84], [0.01, 7.68, 29.66], [1.93, 1.92, 29.89], [3.85, 0.0, 6.58], [1.92, 5.76, 6.87], [1.92, 5.76, 8.69], [1.92, 5.76, 10.52], [3.84, 7.68, 10.7], [1.92, 5.76, 13.04], [3.84, 0.0, 13.24], [3.84, 0.0, 15.06], [3.84, 0.0, 16.89], [1.92, 5.76, 17.09], [3.84, 0.0, 19.43], [1.92, 5.76, 19.63], [1.92, 5.76, 21.46], [1.92, 5.76, 23.28], [3.84, 0.0, 23.48], [1.92, 5.76, 25.81], [3.84, 7.68, 26.02], [0.0, 3.84, 27.84], [0.01, 3.84, 29.66], [1.93, 5.76, 29.89], [0.01, 3.84, 6.58], [5.77, 1.92, 6.87], [5.76, 1.92, 8.69], [5.76, 1.92, 10.52], [7.68, 3.84, 10.7], [5.76, 1.92, 13.04], [0.0, 3.84, 13.24], [0.0, 3.84, 15.06], [0.0, 3.84, 16.89], [5.76, 1.92, 17.09], [0.0, 3.84, 19.43], [5.76, 1.92, 19.63], [5.76, 1.92, 21.46], [5.76, 1.92, 23.28], [0.0, 3.84, 23.48], [5.76, 1.92, 25.81], [0.0, 3.84, 26.02], [3.84, 7.68, 27.84], [3.85, 7.68, 29.66], [5.77, 1.92, 29.89], [0.01, 0.0, 6.58], [5.77, 5.76, 6.87], [5.76, 5.76, 8.69], [5.76, 5.76, 10.52], [7.68, 7.68, 10.7], [5.76, 5.76, 13.04], [0.0, 0.0, 13.24], [0.0, 0.0, 15.06], [0.0, 0.0, 16.89], [5.76, 5.76, 17.09], [0.0, 0.0, 19.43], [5.76, 5.76, 19.63], [5.76, 5.76, 21.46], [5.76, 5.76, 23.28], [0.0, 0.0, 23.48], [5.76, 5.76, 25.81], [0.0, 7.68, 26.02], [3.84, 3.84, 27.84], [3.85, 3.84, 29.66], [5.77, 5.76, 29.89], [6.69, 0.27, 44.62], [5.92, 5.65, 43.8], [0.54, 1.04, 41.88], [7.45, 6.42, 40.96], [7.45, 2.58, 39.09], [6.68, 0.28, 38.2], [5.91, 1.81, 36.32], [5.15, 7.2, 35.51], [3.61, 2.58, 32.84], [4.38, 4.88, 33.63], [0.54, 4.88, 44.62], [7.46, 2.58, 43.8], [2.08, 5.65, 41.88], [1.31, 3.35, 40.96], [1.31, 7.19, 39.09], [0.54, 4.89, 38.2], [7.45, 6.42, 36.32], [6.68, 4.12, 35.51], [0.54, 1.04, 32.84], [1.31, 3.34, 33.63], [3.62, 6.42, 44.62], [2.85, 4.12, 43.8], [5.15, 7.19, 41.88], [4.38, 4.89, 40.96], [4.38, 1.05, 39.09], [3.61, 6.43, 38.2], [2.84, 0.28, 36.32], [2.07, 5.66, 35.51], [5.15, 7.19, 32.84], [7.45, 6.41, 33.63], [5.15, 3.35, 44.62], [4.39, 1.04, 43.8], [6.69, 4.12, 41.88], [5.92, 1.81, 40.96], [5.92, 5.66, 39.09], [5.15, 3.35, 38.2], [4.38, 4.89, 36.32], [3.61, 2.59, 35.51], [6.68, 4.11, 32.84], [2.84, 0.27, 33.63], [2.08, 1.81, 44.62], [1.31, 7.19, 43.8], [3.61, 2.58, 41.88], [2.85, 0.28, 40.96], [2.84, 4.12, 39.09], [2.07, 1.82, 38.2], [1.3, 3.35, 36.32], [0.54, 1.05, 35.51], [2.08, 5.65, 32.84], [5.92, 1.8, 33.63]], "relaxed_positions_A": [[3.85, 3.84, 6.58], [1.92, 1.92, 6.87], [1.92, 1.92, 8.69], [1.92, 1.92, 10.52], [3.84, 3.84, 10.7], [1.92, 1.92, 13.04], [3.84, 3.84, 13.24], [3.84, 3.84, 15.06], [3.84, 3.84, 16.89], [1.92, 1.92, 17.09], [3.84, 3.84, 19.43], [1.92, 1.92, 19.63], [1.92, 1.92, 21.46], [1.92, 1.92, 23.28], [3.84, 3.84, 23.48], [1.92, 1.92, 25.84], [3.84, 3.84, 25.98], [-0.01, 7.67, 27.8], [-0.02, 7.65, 29.6], [1.94, 1.91, 30.06], [3.85, 0.0, 6.58], [1.92, 5.76, 6.87], [1.92, 5.76, 8.69], [1.92, 5.76, 10.52], [3.84, 7.68, 10.7], [1.92, 5.76, 13.04], [3.84, 0.0, 13.24], [3.84, 0.0, 15.06], [3.84, 0.0, 16.89], [1.92, 5.76, 17.09], [3.84, 0.0, 19.43], [1.92, 5.76, 19.63], [1.92, 5.76, 21.46], [1.92, 5.76, 23.28], [3.84, 0.0, 23.48], [1.92, 5.76, 25.83], [3.85, 7.68, 25.98], [0.01, 3.82, 27.8], [0.04, 3.8, 29.6], [1.93, 5.76, 29.95], [0.01, 3.84, 6.58], [5.77, 1.92, 6.87], [5.76, 1.92, 8.69], [5.76, 1.92, 10.52], [7.68, 3.84, 10.7], [5.76, 1.92, 13.04], [0.0, 3.84, 13.24], [0.0, 3.84, 15.06], [0.0, 3.84, 16.89], [5.76, 1.92, 17.09], [0.0, 3.84, 19.43], [5.76, 1.92, 19.63], [5.76, 1.92, 21.46], [5.76, 1.92, 23.28], [0.0, 3.84, 23.48], [5.76, 1.92, 25.84], [-0.0, 3.84, 25.98], [3.84, 7.69, 27.81], [3.83, 7.7, 29.6], [5.77, 1.91, 30.11], [0.01, 0.0, 6.58], [5.77, 5.76, 6.87], [5.76, 5.76, 8.69], [5.76, 5.76, 10.52], [7.68, 7.68, 10.7], [5.76, 5.76, 13.04], [0.0, 0.0, 13.24], [0.0, 0.0, 15.06], [0.0, 0.0, 16.89], [5.76, 5.76, 17.09], [0.0, 0.0, 19.43], [5.76, 5.76, 19.63], [5.76, 5.76, 21.46], [5.76, 5.76, 23.28], [0.0, 0.0, 23.48], [5.76, 5.76, 25.84], [0.0, 7.68, 25.98], [3.86, 3.84, 27.81], [3.88, 3.85, 29.6], [5.78, 5.75, 30.08], [6.68, 0.28, 44.75], [5.92, 5.66, 43.93], [0.54, 1.05, 42.01], [7.45, 6.43, 41.09], [7.45, 2.59, 39.22], [6.68, 0.29, 38.33], [5.91, 1.82, 36.45], [5.14, 7.2, 35.63], [3.61, 2.58, 32.94], [4.38, 4.89, 33.78], [0.54, 4.89, 44.75], [7.45, 2.59, 43.93], [2.07, 5.66, 42.01], [1.3, 3.36, 41.09], [1.3, 7.2, 39.22], [0.53, 4.9, 38.33], [7.44, 6.43, 36.45], [6.68, 4.14, 35.63], [0.52, 1.05, 32.94], [1.3, 3.34, 33.78], [3.61, 6.43, 44.75], [2.84, 4.12, 43.93], [5.15, 7.2, 42.01], [4.38, 4.89, 41.09], [4.37, 1.05, 39.22], [3.6, 6.43, 38.33], [2.84, 0.29, 36.45], [2.07, 5.67, 35.65], [5.15, 7.21, 32.94], [7.45, 6.41, 33.78], [5.15, 3.35, 44.75], [4.38, 1.05, 43.93], [6.68, 4.12, 42.01], [5.91, 1.82, 41.09], [5.91, 5.66, 39.22], [5.14, 3.36, 38.33], [4.37, 4.89, 36.45], [3.6, 2.59, 35.64], [6.68, 4.11, 32.92], [2.84, 0.28, 33.78], [2.07, 1.82, 44.75], [1.31, 7.2, 43.93], [3.61, 2.59, 42.01], [2.84, 0.28, 41.09], [2.84, 4.13, 39.22], [2.07, 1.82, 38.33], [1.3, 3.36, 36.45], [0.54, 1.06, 35.64], [2.07, 5.65, 33.02], [5.91, 1.81, 33.79]], "largest_force_eV_per_A": 0.02}, "notes_on_the_results": {"warnings": ["Alone, the slab of Sr₂ZnN₂ has states deep in its gap, as a face that isn't fully reconstructed does. Its bare levels, the dipole and the work may therefore be far from a real surface's, and so may the line-up where the crystals hardly bond.", "The Fermi level has reached r²SCAN's own valence band, whose carriers hold it back, so the barriers are less sure. The edges are read just behind the relaxed atoms.", "The joined cell has rearranged, moving an atom of Nb in NbP by 2.0 Å, and another search could end elsewhere.", "Alone, the slab of NbP has rearranged, moving an atom of Nb by 2.0 Å, much as in the joined cell. Its bare levels are that slab's, and the work is measured against it.", "The new slab is one more start, and not a search of the face's reconstructions, and the second joined cell is one more placing. A lower joined cell would have a higher work, and could have another line-up and dipole. The comparison with measurements had each search's own bare slabs and joined cell, so it doesn't test a work that is found this way."]}, "run_times": ["structure search with the learned potential PET-MAD and D3 (130 atoms): 220 s on 16 vCPUs (Intel Xeon).", "r²SCAN+rVV10 potentials and edges of a bulk crystal in our DFT code (5 atoms): 4 s on 16 vCPUs (AMD EPYC).", "HSE06 band edges of a bulk crystal in our DFT code (5 atoms): 6 s on 16 vCPUs (AMD EPYC).", "r²SCAN+rVV10 relaxation of a slab in our DFT code (130 atoms): 3,602 s on 16 vCPUs (Intel Xeon).", "r²SCAN+rVV10 single point of a slab in our DFT code (130 atoms): 1,510 s on 16 vCPUs (AMD EPYC).", "r²SCAN+rVV10 relaxation of a slab in our DFT code, 2 runs (50 to 80 atoms): 44 to 75 s each on 16 vCPUs (AMD EPYC, Intel Xeon).", "r²SCAN+rVV10 single point of a slab in our DFT code, 2 runs (50 to 80 atoms): 25 to 67 s each on 16 vCPUs (AMD EPYC).", "r²SCAN+rVV10 single point of a slab in our DFT code, 3 runs (80 to 130 atoms): 60 to 705 s each on 16 vCPUs (AMD EPYC, Intel Xeon).", "r²SCAN+rVV10 single point of a slab in our DFT code, 2 runs (50 atoms): 43 to 51 s each on 8 vCPUs (AMD EPYC).", "potentials and band edges of a bulk crystal in our DFT code, in r²SCAN+rVV10 (5 atoms): 7 s on 16 vCPUs (Intel Xeon).", "r²SCAN+rVV10 relaxation of a slab in our DFT code (50 atoms): 106 s on 8 vCPUs (Intel Xeon).", "search of a film's placings with the learned potential PET-MAD and D3 (130 atoms): 35 s on 16 vCPUs (Intel Xeon).", "r²SCAN+rVV10 relaxation of a slab in our DFT code (130 atoms): 177 s on 16 vCPUs (AMD EPYC).", "HSE06 band edges of Sr₂ZnN₂, at listed points and over the zone, in our DFT code (5 atoms): 13 s on 16 vCPUs (Intel Xeon)."]}